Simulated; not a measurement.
{"formula": "Nb3Ni4As4", "space_group": "Pm", "property": "orbital make-up of the electronic states", "method": {"name": "r²SCAN, with Löwdin's projections of the states", "program": "our DFT code", "known_error": "In our tests on 61 crystals, our DFT code and VASP agreed within 0.05 eV on a centre and 1 point on a share nine times in ten, but another choice of orbitals often changes a share by 10 to 60% of itself, and typically moves a centre by 0.1 eV, or by 0.3 for an early metal's d and 0.7 for a metal's p."}, "notes": ["Our DFT code projects the states on free atoms' orbitals, made orthogonal by Löwdin's method, and our own script averages over energy, so counts and shares are approximate.", "A shell's centre is the mean energy of the middle 80% of its filled states, over all its element's atoms, and its marks are the means around their 10% and 90% points. Its count includes its share of the bonds, so a formally empty shell has one too.", "Energies are from the Fermi level, and states are counted down to −12 eV, or −17 for Nb 4d, As 4s and As 4p. A shell may have gaps between its marks, so its centre is a mean and needn't be a level. Weight in a distant band can pull a mark far out, and the centre too.", "Densities of states are of both spins, and are converged to about 5%, except beside narrow peaks and in dips. Those at the Fermi level are averaged over about 0.1 eV, so beside a steep edge they take in its tail.", "The rest of the states lies in shells that aren't named, such as most elements' outer s, or in no orbital, as between the atoms. Most metals' empty p shells aren't projected on, so their neighbours' counts and shares take in part of that weight."], "values": {"filled_shells": {"Nb 4d": {"electrons_per_atom": 4.4, "centre_eV": -2.91, "lower_mark_eV": -7.4, "upper_mark_eV": -0.5}, "Ni 3d": {"electrons_per_atom": 8.8, "centre_eV": -2.37, "lower_mark_eV": -4.3, "upper_mark_eV": -1.0}, "As 4s": {"electrons_per_atom": 1.5, "centre_eV": -12.44, "lower_mark_eV": -13.4, "upper_mark_eV": -8.5}, "As 4p": {"electrons_per_atom": 3.7, "centre_eV": -4.73, "lower_mark_eV": -6.8, "upper_mark_eV": -1.8}}, "states_at_the_fermi_level_per_eV_per_atom": 0.57, "mean_states_per_eV_per_atom_in_ranges_from_the_fermi_level": {"−1.5 to 0 eV": 0.73, "−0.3 to 0 eV": 0.61, "0 to 0.3 eV": 0.32, "0 to 1.5 eV": 0.54}, "shares_at_the_fermi_level_percent": {"Nb 4d": 49, "Ni 3d": 35, "As 4p": 11, "As 4s": 1, "the rest": 4}, "states_at_the_fermi_level_per_eV_per_atom_of_its_element": {"Nb 4d": 1.02, "Ni 3d": 0.55, "As 4s": 0.017, "As 4p": 0.18}}, "structure": {"cell": {"a": 6.256, "b": 3.694, "c": 7.106, "beta": 92.2}, "sites": [["Nb", "1a", 0, 0, 0], ["Nb", "1a", 0.4901, 0, 0.139], ["Nb", "1b", 0.5467, 0.5, 0.4814], ["Ni", "1a", 0.4001, 0, 0.7513], ["Ni", "1a", 0.867, 0, 0.383], ["Ni", "1b", 0.1875, 0.5, 0.2466], ["Ni", "1b", 0.6613, 0.5, 0.8721], ["As", "1a", 0.2365, 0, 0.4485], ["As", "1a", 0.7823, 0, 0.693], ["As", "1b", 0.2795, 0.5, 0.9103], ["As", "1b", 0.8007, 0.5, 0.1922]], "relaxed_in": "r²SCAN", "starting_structure": "a guess, made by putting other elements into another crystal's structure, and relaxing or resizing it with learned potentials"}, "ground_state": {"method": "r²SCAN", "program": "our DFT code", "energy_above_hull_meV_per_atom": 0, "magnetic_order": "none"}, "notes_on_the_results": {"notes": ["Within 1.5 eV of the Fermi level the density of states, per eV and atom and averaged over about 0.1 eV, is highest (1.11) at the lower end of that range. Within 1.5 eV of the Fermi level it is lowest (0.21) at +0.25 eV."]}, "run_times": {"this_property": ["Our DFT code, r²SCAN single point with density of states (11 atoms, 300 k-points, 1,980-point k-mesh for the density of states): 96 s on 16 vCPUs (AMD EPYC)."]}}